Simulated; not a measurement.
{"formula": "K3CmV2O8", "space_group": "P2_1/m", "property": "magnetic ground state among collinear orders", "method": {"name": "r²SCAN", "program": "dft", "known_error": "On compounds of Ce, Yb and the actinides in our tests, it told rightly whether a magnet has a net moment or is an antiferromagnet in 29 of 41, and gave moments to 30 of 43 that have no magnetic order."}, "notes": ["The moments are spins alone, and a site's is that within a sphere whose radius is about 0.4 of its atom's shortest bond.", "The values with spin–orbit coupling rest on a further run, with no atom moved and the spins started along c. All the others leave it out.", "Nearly all the compounds of Cm from which the hull is built are copies of like elements' compounds, so a missing competing phase is likelier than usual.", "In a wide-gap oxide of Ti, V, Nb, Ta, Mo or W, the gap in r²SCAN is typically 0 to 15% below the measured edge of absorption, by our tests.", "With spin–orbit coupling a gap in r²SCAN is usually too narrow, so it needn't be nearer the real one than the gap without."], "caution": "Some of these results are doubtful; see the notes after them.", "structure": {"cell": {"a": 7.517, "b": 5.924, "c": 9.869, "beta": 90.72}, "sites": [["K", "2e", 0.0043, 0.25, 0.1915], ["K", "2e", 0.3123, 0.25, 0.9195], ["K", "2e", 0.8647, 0.25, 0.5854], ["Cm", "2e", 0.5075, 0.25, 0.2905], ["V", "2e", 0.3086, 0.25, 0.5761], ["V", "2e", 0.7401, 0.25, 0.9124], ["O", "2e", 0.206, 0.25, 0.4207], ["O", "2e", 0.5283, 0.25, 0.54], ["O", "2e", 0.6703, 0.25, 0.0775], ["O", "2e", 0.9625, 0.25, 0.9067], ["O", "4f", 0.2539, 0.0129, 0.6669], ["O", "4f", 0.3399, 0.5123, 0.1687]], "relaxed_in": "r²SCAN", "starting_structure": "a guess, made by putting other elements into another crystal's structure, with its cell estimated from like compounds, by learned potentials and a fit to DFT's volumes"}, "values": {"magnetic_order": "antiferromagnetic", "kind_of_order_is_decided_in_this_method": false, "net_moment_μB_per_formula_unit": 0.0, "site_moments_μB": {"Cm": [6.38, -6.38]}, "with_spin_orbit": {"sizes_of_spin_moments_μB": {"Cm": 6.2}}, "without_it_on_the_same_k_points": {"sizes_of_spin_moments_μB": {"Cm": 6.38}}, "list_of_orders": [{"order": "spins opposed in all of the Cm–Cm pairs at 5.09 Å, none at 6.45 Å and none at 7.52 Å", "energy_meV_per_magnetic_atom": -0.2}, {"order": "spins opposed in all of the Cm–Cm pairs at 5.09 Å, all at 6.45 Å and all at 7.52 Å", "energy_meV_per_magnetic_atom": -0.2}, {"order": "the ground state's order (spins opposed in all of the Cm–Cm pairs at 5.09 Å, all at 6.45 Å and none at 7.52 Å)", "energy_meV_per_magnetic_atom": -0.2}, {"order": "spins opposed in half of the Cm–Cm pairs at 5.09 Å, half at 6.45 Å and none at 7.52 Å", "energy_meV_per_magnetic_atom": -0.2}, {"order": "parallel spins", "energy_meV_per_magnetic_atom": 0}]}, "ground_state": {"method": "r²SCAN", "program": "dft", "energy_above_hull_meV_per_atom": 0}, "notes_on_the_results": {"notes": ["By their coarse meshes of k-points, the list's energies can be several meV off.", "The lowest orders that were compared lie within 1 meV per magnetic atom of each other, so in this method the crystal would order only below about 10 K, if at all, unless other pairs of spins couple more strongly.", "The magnetic order is undecided, since the lowest states are too close to rank with confidence. One of them has a net moment of 7.0 μB per formula unit, and the values are for another. Spins are opposed in all of the Cm–Cm pairs at 5.09 Å and in none at 5.92 Å. The spins form alternating (001) layers, 4.1 to 5.7 Å apart.", "This is the lowest state found from ten collinear starts. The list's distances and energies, per Cm, are from rougher runs with fewer k-points, on the structure relaxed from parallel spins. With the full k-points, and relaxed only where that promised a gain, this state lies 0.2 meV per Cm below parallel spins. Relaxing this order promised next to no gain, so its structure is the one to which the parallel start relaxed. In the rougher runs, an opposed order at −0.2 meV per Cm has a gap in r²SCAN that is 0.07 eV wider than parallel spins'. The list leaves out further states, from −0.2 up."]}}